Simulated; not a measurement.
{"material": "One layer of SnSe₂ on one polar layer of CuInP₂Se₆, in both of its polarities", "series": ["One layer of a semiconductor on one of CuInP₂Se₆: the semiconductor, and with it the polar layer's strain changes", "One layer of SnSe₂ on one polar layer: the polar layer, and with it that layer's strain changes"], "method": "Plane-wave PAW DFT in VASP, with static nuclei and a dipole correction, for a free-standing stack. It's relaxed in r²SCAN+rVV10 at 600 eV and 6×6 k-points, and again in each of rev-vdW-DF2 and optB86b-vdW, on that method's own lattice. The cell has √3×√3 of the semiconductor, on its own lattice, over 1×1 of the polar layer, which is strained to fit it. Their lattices are 30° apart. HSE06-D3(BJ) gives single points on the r²SCAN+rVV10 structures, at 450 eV and 3×3 k-points. Levels are generalised Kohn–Sham ones, on the mesh and the lines of symmetry, or for HSE06 on its mesh and at the main method's edges and valleys. Spin–orbit coupling is left out unless it's named, and starts with spin were tried in r²SCAN+rVV10. Each layer's type of structure is assumed, and it may never have been made in that form. In each polarity, every registry in which the layers share a threefold axis was roughly relaxed in rev-vdW-DF2, with the semiconductor as it is and turned by 60°, and all methods take the lowest. No lower symmetry was tried. The FFT grids are set by hand, so that compared runs share them, and VASP warns wherever one is under its accurate size.", "definitions": "The binding energy is against the layers alone on the same lattice, per area of one interface, and a spacing is between the facing planes of atoms. The potential's step is the electrostatic potential in the vacuum above less that below, and so is positive where the dipole points up. An electron's vacuum level is that much higher below than above. The polarisation is the dipole per area, which is ε₀ times the step. The moved electrons are those that cross the middle of a gap as the layers are put together. A layer's edge is its highest filled or lowest empty state that lies mostly on its atoms, and is null if under 70% of that state does, if it may be a nearly free state, if the filled and empty bands cross, or if none was among the calculated bands.", "known_errors": ["These junctions weren't checked against measurements. The polar layer's strain moves its band edges, and a real junction would have a moiré in its place.", "These methods' gaps, HSE06's included, are usually under a free layer's quasiparticle gap, so they can close the gap, and move charge across it, where a real junction wouldn't."], "doubts": ["HSE06-D3(BJ)'s energy between the polarities is probably too large. In the first four junctions with Cu it was about twice r²SCAN+rVV10's, and nearly all from D3's pairwise term."], "layers_from_the_bottom": [{"layer": "CuInP₂Se₆", "structure": "of CuInP₂S₆'s type", "r²SCAN+rVV10": {"own_lattice_constant_A": 6.416, "strain_percent": 3.01, "size_of_its_own_step_V": 0.375}}, {"layer": "SnSe₂", "structure": "octahedral (T)", "r²SCAN+rVV10": {"own_lattice_constant_A": 3.816, "strain_percent": 0.0, "size_of_its_own_step_V": 0.0}}], "polarities": {"its dipole towards the semiconductor, which lies on its side with the Cu": {"binding_energy_meV_per_A2": {"r²SCAN+rVV10": 16.61}, "spacing_A": {"r²SCAN+rVV10": 3.18, "rev-vdW-DF2": 3.04, "optB86b-vdW": 3.04}, "potential's_step_V": {"r²SCAN+rVV10": 0.228, "rev-vdW-DF2": 0.097, "optB86b-vdW": 0.106, "HSE06-D3(BJ)": 0.276}, "electrons_moved_up_to_the_semiconductor_1e12_per_cm2": {"r²SCAN+rVV10": [4.72]}, "gap_eV": {"r²SCAN+rVV10": 0.748, "rev-vdW-DF2": 0.594, "rev-vdW-DF2 with spin–orbit coupling": 0.557, "optB86b-vdW": 0.601, "HSE06": 1.256}, "valence_and_conduction_edges_against_the_vacuum_above_eV": {"r²SCAN+rVV10": [-5.947, -5.198], "rev-vdW-DF2": [-5.989, -5.395], "rev-vdW-DF2 with spin–orbit coupling": [-5.935, -5.378], "optB86b-vdW": [-5.934, -5.333], "HSE06": [-6.286, -5.031]}, "their_places_in_the_common_cell's_folded_zone": {"r²SCAN+rVV10": ["K, with 99% and 1% on the layers from the bottom", "M, with 6% and 94% on the layers from the bottom"], "rev-vdW-DF2 with spin–orbit coupling": ["Γ, with 95% and 5% on the layers from the bottom", "M, with 10% and 90% on the layers from the bottom"], "HSE06": ["K, with 98% and 2% on the layers from the bottom", "M, with 4% and 96% on the layers from the bottom"]}, "alignment": {"r²SCAN+rVV10": "staggered, with the valence edge on the polar layer and the conduction edge on the semiconductor", "rev-vdW-DF2": "staggered, with the valence edge on the polar layer and the conduction edge on the semiconductor", "rev-vdW-DF2 with spin–orbit coupling": "staggered, with the valence edge on the polar layer and the conduction edge on the semiconductor", "optB86b-vdW": "staggered, with the valence edge on the polar layer and the conduction edge on the semiconductor", "HSE06": "staggered, with the valence edge on the polar layer and the conduction edge on the semiconductor"}, "semiconductor's_valence_and_conduction_edges_over_the_polar_layer's_eV": {"r²SCAN+rVV10": [-0.404, -0.333], "rev-vdW-DF2": [null, -0.066], "rev-vdW-DF2 with spin–orbit coupling": [-0.177, -0.062], "optB86b-vdW": [null, -0.091], "HSE06": [-0.28, -0.389]}, "semiconductor's_edges_against_the_vacuum_below_the_polar_layer_eV": {"r²SCAN+rVV10": [-6.578, -5.426], "rev-vdW-DF2": [null, -5.492], "rev-vdW-DF2 with spin–orbit coupling": [-6.209, -5.475], "optB86b-vdW": [null, -5.439], "HSE06": [-6.842, -5.307]}}, "its dipole away from the semiconductor, which lies on its side without the Cu": {"binding_energy_meV_per_A2": {"r²SCAN+rVV10": 15.41}, "spacing_A": {"r²SCAN+rVV10": 3.19, "rev-vdW-DF2": 3.01, "optB86b-vdW": 3.02}, "potential's_step_V": {"r²SCAN+rVV10": -0.452, "rev-vdW-DF2": -0.44, "optB86b-vdW": -0.437, "HSE06-D3(BJ)": -0.423}, "electrons_moved_up_to_the_semiconductor_1e12_per_cm2": {"r²SCAN+rVV10": [3.1]}, "gap_eV": {"r²SCAN+rVV10": 1.032, "rev-vdW-DF2": 0.613, "rev-vdW-DF2 with spin–orbit coupling": 0.557, "optB86b-vdW": 0.65, "HSE06": 1.506}, "valence_and_conduction_edges_against_the_vacuum_above_eV": {"r²SCAN+rVV10": [-6.239, -5.207], "rev-vdW-DF2": [-6.161, -5.548], "rev-vdW-DF2 with spin–orbit coupling": [-6.092, -5.534], "optB86b-vdW": [-6.114, -5.464], "HSE06": [-6.545, -5.039]}, "their_places_in_the_common_cell's_folded_zone": {"r²SCAN+rVV10": ["K, with 94% and 6% on the layers from the bottom", "M, with 5% and 95% on the layers from the bottom"], "rev-vdW-DF2 with spin–orbit coupling": ["Γ, with 14% and 86% on the layers from the bottom", "Γ, with 92% and 8% on the layers from the bottom"], "HSE06": ["0.31 of the way from Γ to K, with 2% and 98% on the layers from the bottom", "M, with 4% and 96% on the layers from the bottom"]}, "alignment": {"r²SCAN+rVV10": "staggered, with the valence edge on the polar layer and the conduction edge on the semiconductor", "rev-vdW-DF2": "staggered, with the valence edge on the semiconductor and the conduction edge on the polar layer", "rev-vdW-DF2 with spin–orbit coupling": "staggered, with the valence edge on the semiconductor and the conduction edge on the polar layer", "optB86b-vdW": "staggered, with the valence edge on the semiconductor and the conduction edge on the polar layer", "HSE06": "straddling, with the valence edge on the semiconductor and the conduction edge on the semiconductor"}, "semiconductor's_valence_and_conduction_edges_over_the_polar_layer's_eV": {"r²SCAN+rVV10": [null, -0.068], "rev-vdW-DF2": [null, 0.147], "rev-vdW-DF2 with spin–orbit coupling": [0.087, 0.15], "optB86b-vdW": [null, 0.124], "HSE06": [0.045, -0.128]}, "semiconductor's_edges_against_the_vacuum_below_the_polar_layer_eV": {"r²SCAN+rVV10": [null, -4.755], "rev-vdW-DF2": [-5.722, -4.962], "rev-vdW-DF2 with spin–orbit coupling": [-5.656, -4.949], "optB86b-vdW": [-5.677, -4.903], "HSE06": [-6.122, -4.615]}}}, "changes_as_the_dipole_turns_towards_the_semiconductor": {"energy_meV_per_A2": {"r²SCAN+rVV10": -1.2, "rev-vdW-DF2": -0.81, "optB86b-vdW": -0.88, "HSE06-D3(BJ)": -2.47}, "methods_agree_on_the_lower_polarity": "yes", "potential's_step_V": {"r²SCAN+rVV10": 0.679, "rev-vdW-DF2": 0.537, "optB86b-vdW": 0.543, "HSE06-D3(BJ)": 0.699}, "mean_electrostatic_potential_at_the_semiconductor's_atoms_over_the_polar_layer's_V": {"r²SCAN+rVV10": 0.318, "rev-vdW-DF2": 0.242, "rev-vdW-DF2 with spin–orbit coupling": 0.24, "optB86b-vdW": 0.245, "HSE06": 0.334}, "semiconductor's_valence_edge_over_the_polar_layer's_eV": {"rev-vdW-DF2 with spin–orbit coupling": -0.265, "HSE06": -0.325, "methods_agree_on_the_sign": "yes"}, "semiconductor's_conduction_edge_over_the_polar_layer's_eV": {"r²SCAN+rVV10": -0.264, "rev-vdW-DF2": -0.213, "rev-vdW-DF2 with spin–orbit coupling": -0.212, "optB86b-vdW": -0.215, "HSE06": -0.261, "methods_agree_on_the_sign": "yes"}}, "r²SCAN+rVV10_structure_with_the_dipole_towards_the_semiconductor": {"cell_A": [[5.7235, -3.3045, 0.0], [5.7235, 3.3045, 0.0], [0.0, 0.0, 24.0]], "fractional_positions": {"Cu": "0.0000 0.0000 0.4240", "In": "0.3333 0.3333 0.3578", "P": "0.6667 0.6667 0.4132; 0.6667 0.6667 0.3196", "Se": "0.6461 0.0016 0.4401; 0.3432 0.9814 0.2956; 0.3523 0.6461 0.4401; 0.6754 0.3432 0.2956; 0.0016 0.3523 0.4401; 0.9814 0.6754 0.2956; 0.3307 0.0010 0.5727; 0.6655 0.9993 0.7045; 0.6683 0.3307 0.5727; 0.9993 0.3352 0.7045; 0.0010 0.6683 0.5727; 0.3352 0.6655 0.7045", "Sn": "0.0000 0.0000 0.6393; 0.3333 0.3333 0.6386; 0.6667 0.6667 0.6381"}}, "run_times": ["r²SCAN+rVV10 relaxation in VASP, 2 runs (3 atoms): 83 to 114 s each on 8 vCPUs (AMD EPYC).", "r²SCAN+rVV10 relaxation in VASP, 3 runs (10 atoms): 972 to 1,777 s each on 16 vCPUs (AMD EPYC).", "rev-vdW-DF2 relaxation in VASP (3 atoms): 117 s on 8 vCPUs (AMD EPYC).", "rev-vdW-DF2 relaxation in VASP, 16 runs (10 to 19 atoms): 433 to 1,436 s each on 16 vCPUs (AMD EPYC, Intel Xeon).", "r²SCAN+rVV10 relaxation in VASP, 2 runs (19 atoms): 914 to 1,139 s each on 32 vCPUs (AMD EPYC).", "r²SCAN+rVV10 single point and bands in VASP, 2 runs (19 atoms): 623 to 732 s each on 32 vCPUs (AMD EPYC).", "r²SCAN+rVV10 single points in VASP (9 atoms): 428 s on 16 vCPUs (AMD EPYC).", "rev-vdW-DF2 single point and bands in VASP, 2 runs (19 atoms): 533 to 590 s each on 32 vCPUs (AMD EPYC, Intel Xeon).", "rev-vdW-DF2 single point and bands with spin–orbit coupling in VASP, 2 runs (19 atoms): 2,551 to 4,322 s each on 32 vCPUs (AMD EPYC).", "rev-vdW-DF2 single points in VASP (9 atoms): 338 s on 8 vCPUs (AMD EPYC).", "optB86b-vdW relaxation in VASP (3 atoms): 117 s on 8 vCPUs (AMD EPYC).", "optB86b-vdW relaxation in VASP, 4 runs (10 to 19 atoms): 706 to 1,073 s each on 16 vCPUs (AMD EPYC, Intel Xeon).", "optB86b-vdW single point and bands in VASP, 2 runs (19 atoms): 485 to 673 s each on 32 vCPUs (AMD EPYC, Intel Xeon).", "optB86b-vdW single points in VASP (9 atoms): 265 s on 8 vCPUs (AMD EPYC).", "r²SCAN+rVV10 single points with spin in VASP, 2 runs (19 atoms): 963 to 1,129 s each on 32 vCPUs (AMD EPYC, Intel Xeon).", "r²SCAN+rVV10 single points of the layers, together and alone, in VASP, 2 runs (19 atoms): 533 to 610 s each on 32 vCPUs (AMD EPYC, Intel Xeon).", "HSE06-D3(BJ) single point in VASP, 2 runs (19 atoms): 554 to 672 s each on 32 vCPUs (AMD EPYC)."]}